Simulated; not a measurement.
{"material": "P6₃/mmc Hf(0001) on R-3m Ba₂NF(10-14)", "family": "metals on semiconductors and insulators", "design": {"substrate": "Ba2NF", "film": "Hf", "fit": 1}, "method": "One abrupt interface between two stoichiometric slabs in vacuum, at 0 K, with the film strained to the substrate. Indices are on the axes of each space group's standard setting. Each crystal was relaxed beforehand in r²SCAN+rVV10 in VASP. The learned potential PET-MAD ranked its faces and endings, and with D3 chose the arrangement, and but for magnetic metals and some other magnets set the film's thinning and inner displacements and each slab's far face, which DFT holds as they are. r²SCAN+rVV10 in our DFT code (PAW, 480 eV, dipole correction) relaxed up to 6 Å on each side of the interface, and the same atoms of each slab alone, for up to three pairs of endings. The values are those of the pair with the highest work of separation less the cost of its two cuts, which is the potential's less what the bare slabs gain in DFT. Band edges are those of the unstrained bulk crystals in HSE06, plus any spin–orbit shift from r²SCAN in VASP, lined up by the atoms' potentials in each slab's middle, and followed to the interface along any field there.", "check_against_measurements": {"summary": "The barriers were compared with published measurements on 249 pairs, whatever face was measured and with a pair's two barriers related by its measured gap, and were 0.45 eV off for electrons and 0.53 for holes (root mean square), with the largest misses on wide gaps. Their differences between two substrates under one metal beat predicting none, though for electrons only narrowly without the gaps of over 5 eV, but those between two metals on one substrate didn't: they were 0.44 eV off against 0.38, though 70% of those measured at 0.2 eV or more had the right sign. The works were compared with those of 62 pairs, mostly from liquid drops on ceramics or glass and then raised by 28% (the median by which the solid metals' calculated surface energies exceed their liquids' measured surface tensions), and were 0.76 J/m² too high on average, most of all on nitrides, SiC and diamond, and their differences were worse than predicting none (1.04 against 0.54 J/m²). The dipole is unchecked. Where two metals' barriers were calculated to differ by 0.65 eV or more, the measured difference was typically a third of that, so a ranking of metals is the calculation's, and may not hold in real contacts. The 25 electron barriers that were calculated at 0.6 eV or less, with 1.5 eV or more for holes, were 0.5 eV too low on average. About a fifth of the library was added after this comparison: most of its magnets, ordered alloys and semimetals, every crystal of over 24 atoms, and those with Pr, Nd or a noble gas. Eleven electron barriers with those metals, seven of them Cr's, were then 0.77 eV off, or 0.43 without Cr on BN, which was 2.2 eV too low. Three more were stopped unfinished.", "properties": {"electron barrier": {"bar": "missed, with an error in a change of substrate of 0.63 eV, against a bar of 0.40 and 1.31 for predicting no change", "least_change_taken_as_resolved": "0.65 eV"}, "hole barrier": {"bar": "missed, with an error in a change of substrate of 0.80 eV, against a bar of 0.40 and 1.71 for predicting no change", "least_change_taken_as_resolved": "0.8 eV"}}, "failed": {"a barrier's change between two metals on one substrate": "an error of 0.44 eV, against a bar of 0.40 and 0.38 for predicting no change", "work of separation": "an error in a change of 1.04 J/m², against a bar of 0.45 and 0.54 for predicting no change"}}, "known_limit": "Against measurements of liquid metals on crystals with a gap, this method's works of separation did worse than predicting no change. They are those of ideal, clean faces, and can be many times the measured ones, above all on diamond, SiC and nitrides. Our DFT code often warns that a k-mesh, which is shifted off Γ, lacks the crystal's symmetry. For 107 bulk crystals with that warning, the HSE06 gaps were within 0.1 eV of VASP's. Its effect on the slabs is untested.", "warnings": ["Nothing tests how far the two crystals would react in time, or whether this interface could be grown. Other faces, endings or oxygen contents can give very different values."], "caution": "Some of these results are doubtful; see the notes after them.", "substrate": {"formula": "Ba2NF", "space_group": "R-3m", "lattice_lengths_A": [3.977, 3.977, 19.709], "face": "(10-14)", "cells_in_the_ending": 1, "outer_planes_before_relaxing": "Ba₂NF, Ba₂NF at 2.9 Å", "on_the_relaxed_bare_face": "each element's outermost atom lies at a depth of 0.0 Å for Ba, 0.2 Å for F and 0.3 Å for N", "hse06_gap_eV": 1.84, "r2scan_rvv10_gap_without_spin_orbit_coupling_eV": 1.1, "spin_orbit_coupling_included": true, "bare_ionisation_energy_eV": 2.84, "bare_electron_affinity_eV": 1.0}, "film": {"formula": "Hf", "space_group": "P6_3/mmc", "lattice_lengths_A": [3.183, 3.183, 5.022], "face": "(0001)", "cells_in_the_ending": 1, "outer_planes_before_relaxing": "Hf, Hf at 2.5 Å", "note": "The lattice lengths are the unstrained crystal's, and the bare levels the strained film's.", "bare_work_function_eV": 4.68}, "fit": "15 cells of Hf(0001) on 4 of Ba₂NF(10-14), with [2-750] along [4-40-1], in 127.5 Å² and 203 atoms; the film is strained by +0.0% and −3.1% in the plane and +0.5% along its normal", "values": {"electron_barrier_eV": 0.16, "hole_barrier_eV": 1.68, "work_of_separation_J_per_m2": 1.87, "shortest_distance_across_A": 2.0, "interface_dipole_eV": 3.53}, "standard_errors": {"electron_barrier_eV": 0.2, "hole_barrier_eV": 0.2, "interface_dipole_eV": 0.2}, "definitions": {"electron_barrier_eV": "The substrate's conduction edge less the Fermi level.", "hole_barrier_eV": "The Fermi level less the substrate's valence edge.", "work_of_separation_J_per_m2": "The energy to part the interface into two relaxed slabs, with the film still strained.", "shortest_distance_across_A": "The shortest distance between an atom of the substrate and one of the film.", "interface_dipole_eV": "How far joining raises the film's levels against the substrate's, from where a common vacuum level puts them.", "standard_errors": "Rough allowances for tied endings, a field in a slab, charge in r²SCAN's bands or a semimetal's gap on the k-mesh. They aren't statistical, and leave out the method's own error."}, "search": ["the learned potential PET-MAD, with D3's dispersion, relaxed 32 placings, and has a work of separation of 2.05 J/m² for this one", "Ba₂NF ends, before relaxing and in one cell of its face, in Ba₂NF, Ba₂NF at 2.9 Å", "Hf ends, before relaxing and in one cell of its face, in Hf, Hf at 2.5 Å"], "other_endings": [], "bonding": "shortest distance across 2.00 Å (Hf–N, the film's atom first); contacts within 1.17 times their covalent radii and 0.7 Å of both atoms' shortest: Hf–N 4.7 per nm² at 2.00–2.12 Å, Hf–Ba 7.8 per nm² at 3.39–4.08 Å", "structure": {"cell_A": [[7.954, 8.015, 0.0], [-7.954, 8.015, 0.0], [0.0, 0.0, 48.0]], "symbols": "Ba N F Ba Ba N F Ba Ba N F Ba Ba N F Ba Ba N F Ba Ba N F Ba Ba N F Ba Ba N F Ba Ba N F Ba Ba N F Ba Ba N F Ba Ba N F Ba Ba N F Ba Ba N F Ba Ba N F Ba Ba N F Ba Ba N F Ba Ba N F Ba Ba N F Ba Ba N F Ba Ba N F Ba Ba N F Ba Ba N F Ba Ba N F Ba Ba N F Ba Ba N F Ba Ba N F Ba Ba N F Ba Ba N F Ba Ba N F Ba Ba N F Ba Ba N F Ba Hf Hf Hf Hf Hf Hf Hf Hf Hf Hf Hf Hf Hf Hf Hf Hf Hf Hf Hf Hf Hf Hf Hf Hf Hf Hf Hf Hf Hf Hf Hf Hf Hf Hf Hf Hf Hf Hf Hf Hf Hf Hf Hf Hf Hf Hf Hf Hf Hf Hf Hf Hf Hf Hf Hf Hf Hf Hf Hf Hf Hf Hf Hf Hf Hf Hf Hf Hf Hf Hf Hf Hf Hf Hf Hf", "substrate_atoms": 128, "positions_from_the_learned_potential_A": [[-3.97, 8.53, 7.31], [-1.98, 10.22, 7.65], [5.98, 6.34, 7.49], [-0.01, 12.16, 7.53], [-1.99, 10.38, 10.2], [-0.0, 12.29, 10.22], [0.01, 8.25, 10.1], [5.96, 6.12, 10.32], [3.98, 4.28, 13.02], [5.97, 6.17, 13.1], [-1.99, 10.17, 13.1], [-0.0, 8.05, 13.18], [5.97, 6.25, 15.84], [-0.0, 8.14, 15.92], [0.0, 12.15, 15.92], [-1.99, 10.03, 16.0], [-3.98, 8.22, 18.66], [-1.99, 10.11, 18.75], [5.97, 6.1, 18.75], [-0.0, 12.0, 18.83], [-1.99, 10.2, 21.49], [0.0, 12.08, 21.57], [0.0, 8.08, 21.57], [-1.99, 13.97, 21.65], [3.98, 4.14, 24.28], [5.93, 6.12, 24.64], [-2.0, 10.0, 24.58], [0.05, 15.86, 24.68], [-1.78, 13.73, 27.29], [-3.97, 7.86, 27.66], [-3.97, 11.94, 26.9], [-2.08, 9.97, 27.45], [0.0, 0.51, 7.31], [1.99, 2.2, 7.65], [2.0, 6.34, 7.49], [3.97, 4.15, 7.53], [1.98, 2.36, 10.2], [3.98, 4.27, 10.22], [-3.97, 8.25, 10.1], [1.99, 6.12, 10.32], [0.0, 4.28, 13.02], [1.99, 6.17, 13.1], [1.99, 2.16, 13.1], [-3.98, 8.05, 13.18], [1.99, 6.25, 15.84], [-3.98, 8.14, 15.92], [3.98, 4.13, 15.92], [1.99, 2.01, 16.0], [0.0, 0.21, 18.66], [1.99, 2.1, 18.75], [1.99, 6.1, 18.75], [-3.98, 12.0, 18.83], [1.99, 2.18, 21.49], [3.98, 4.07, 21.57], [-3.98, 8.08, 21.57], [1.99, 5.96, 21.65], [-0.03, 4.1, 24.24], [2.02, 6.12, 24.64], [-5.94, 10.0, 24.58], [3.97, 7.85, 24.38], [1.78, 5.72, 27.29], [0.15, 15.88, 27.69], [-0.02, 3.72, 26.87], [-5.87, 9.97, 27.45], [0.0, 8.53, 7.31], [1.99, 10.22, 7.65], [-5.95, 6.34, 7.49], [-3.98, 4.15, 7.53], [1.98, 10.38, 10.2], [-3.98, 4.27, 10.22], [3.98, 8.25, 10.1], [-5.97, 6.12, 10.32], [0.0, 12.29, 13.02], [-5.97, 6.17, 13.1], [1.99, 10.17, 13.1], [3.98, 8.05, 13.18], [-5.97, 6.25, 15.84], [3.98, 8.14, 15.92], [-3.98, 4.13, 15.92], [1.99, 10.03, 16.0], [0.0, 8.22, 18.66], [1.99, 10.11, 18.75], [-5.97, 6.1, 18.75], [3.98, 12.0, 18.83], [1.99, 10.2, 21.49], [-3.98, 4.07, 21.57], [3.98, 8.08, 21.57], [1.99, 13.97, 21.65], [0.03, 12.12, 24.24], [-5.96, 6.04, 24.53], [1.97, 9.97, 24.62], [-3.98, 7.81, 24.63], [2.1, 13.73, 27.26], [-0.14, 7.87, 27.7], [0.03, 11.73, 26.87], [1.89, 9.89, 27.54], [3.98, 8.53, 7.31], [-1.98, 2.2, 7.65], [-1.98, 6.34, 7.49], [-0.01, 4.15, 7.53], [-1.99, 2.36, 10.2], [-0.0, 4.27, 10.22], [0.01, 0.23, 10.1], [-1.99, 6.12, 10.32], [-3.98, 4.28, 13.02], [-1.99, 6.17, 13.1], [-1.99, 2.16, 13.1], [-0.0, 0.04, 13.18], [-1.99, 6.25, 15.84], [-0.0, 0.12, 15.92], [-0.0, 4.13, 15.92], [-1.99, 2.01, 16.0], [3.98, 8.22, 18.66], [-1.99, 2.1, 18.75], [-1.99, 6.1, 18.75], [-0.0, 3.98, 18.83], [-1.99, 2.18, 21.49], [-0.0, 4.07, 21.57], [-0.0, 0.06, 21.57], [-1.99, 5.96, 21.65], [-3.97, 4.08, 24.24], [-1.99, 6.04, 24.53], [6.0, 9.96, 24.62], [-0.05, 7.84, 24.67], [-2.09, 5.71, 27.27], [3.98, 8.84, 29.4], [3.98, 11.54, 26.84], [6.06, 9.88, 27.54], [-0.79, 2.55, 40.69], [0.8, 1.71, 38.25], [-0.78, 2.56, 35.68], [0.78, 1.7, 33.23], [-0.75, 2.51, 30.8], [-7.16, 7.89, 40.69], [-5.56, 7.06, 38.25], [-7.15, 7.9, 35.68], [-5.54, 7.15, 32.98], [-7.47, 7.82, 29.65], [2.39, 13.24, 40.69], [-3.97, 4.39, 38.25], [2.4, 13.25, 35.68], [-3.97, 4.42, 33.11], [2.34, 13.21, 30.67], [3.98, 10.56, 40.69], [5.57, 9.73, 38.25], [3.99, 10.57, 35.68], [5.54, 9.71, 33.14], [3.98, 10.59, 30.57], [5.57, 7.89, 40.69], [-0.79, 15.07, 38.25], [5.58, 7.9, 35.68], [-0.74, 15.09, 33.03], [5.48, 7.87, 30.56], [-0.79, 13.24, 40.69], [0.8, 12.4, 38.25], [-0.78, 13.25, 35.68], [0.83, 12.42, 33.17], [-0.82, 13.12, 30.7], [0.8, 10.56, 40.69], [2.39, 9.73, 38.25], [0.81, 10.57, 35.68], [2.43, 9.7, 33.14], [0.76, 10.54, 30.8], [2.39, 7.89, 40.69], [3.98, 7.06, 38.25], [2.4, 7.9, 35.68], [3.98, 6.98, 33.09], [2.48, 7.86, 30.55], [3.98, 5.22, 40.69], [-2.38, 12.4, 38.25], [3.99, 5.23, 35.68], [-2.36, 12.36, 33.15], [3.98, 5.01, 30.68], [-2.38, 10.56, 40.69], [-0.79, 9.73, 38.25], [-2.38, 10.57, 35.68], [-0.77, 9.72, 33.23], [-2.38, 10.33, 30.8], [-0.79, 7.89, 40.69], [0.8, 7.06, 38.25], [-0.78, 7.9, 35.68], [0.75, 7.07, 33.03], [-0.48, 7.82, 29.66], [0.8, 5.22, 40.69], [2.39, 4.39, 38.25], [0.81, 5.23, 35.68], [2.37, 4.35, 33.15], [0.83, 5.1, 30.69], [2.39, 2.55, 40.69], [-3.97, 9.73, 38.25], [2.4, 2.56, 35.68], [-3.97, 9.73, 33.26], [-5.56, 10.32, 30.8], [-3.98, 7.89, 40.69], [-2.38, 7.06, 38.25], [-3.97, 7.9, 35.68], [-2.4, 7.15, 32.97], [-3.97, 7.8, 29.63], [-2.38, 5.22, 40.69], [-0.79, 4.39, 38.25], [-2.38, 5.23, 35.68], [-0.82, 4.4, 33.16], [-2.33, 5.2, 30.67]], "relaxed_positions_A": [[-3.97, 8.53, 7.31], [-1.98, 10.22, 7.65], [5.98, 6.34, 7.49], [-0.01, 12.16, 7.53], [-1.99, 10.38, 10.2], [-0.0, 12.29, 10.22], [0.01, 8.25, 10.1], [5.96, 6.12, 10.32], [3.98, 4.28, 13.02], [5.97, 6.17, 13.1], [-1.99, 10.17, 13.1], [0.0, 8.05, 13.18], [5.97, 6.25, 15.84], [0.0, 8.14, 15.92], [0.0, 12.15, 15.92], [-1.99, 10.03, 16.0], [-3.98, 8.22, 18.66], [-1.99, 10.11, 18.75], [5.97, 6.1, 18.75], [0.0, 12.0, 18.83], [-1.99, 10.2, 21.49], [0.0, 12.08, 21.57], [0.0, 8.08, 21.57], [-1.99, 13.97, 21.65], [3.98, 4.14, 24.31], [5.95, 6.12, 24.47], [-2.01, 9.99, 24.48], [0.04, 15.89, 24.7], [-1.71, 13.72, 27.34], [-3.97, 7.86, 27.69], [-3.97, 11.97, 26.88], [-2.09, 9.95, 27.43], [0.0, 0.51, 7.31], [1.99, 2.2, 7.65], [2.0, 6.34, 7.49], [3.97, 4.15, 7.53], [1.98, 2.36, 10.2], [3.98, 4.27, 10.22], [-3.97, 8.25, 10.1], [1.99, 6.12, 10.32], [0.0, 4.28, 13.02], [1.99, 6.17, 13.1], [1.99, 2.16, 13.1], [-3.98, 8.05, 13.18], [1.99, 6.25, 15.84], [-3.98, 8.14, 15.92], [3.98, 4.13, 15.92], [1.99, 2.01, 16.0], [0.0, 0.21, 18.66], [1.99, 2.1, 18.75], [1.99, 6.1, 18.75], [-3.98, 12.0, 18.83], [1.99, 2.18, 21.49], [3.98, 4.07, 21.57], [-3.98, 8.08, 21.57], [1.99, 5.96, 21.65], [-0.03, 4.11, 24.24], [2.01, 6.12, 24.46], [-5.94, 9.99, 24.48], [3.98, 7.86, 24.4], [1.71, 5.7, 27.34], [0.16, 15.89, 27.7], [-0.04, 3.64, 26.79], [-5.86, 9.95, 27.43], [0.0, 8.53, 7.31], [1.99, 10.22, 7.65], [-5.95, 6.34, 7.49], [-3.98, 4.15, 7.53], [1.98, 10.38, 10.2], [-3.98, 4.27, 10.22], [3.98, 8.25, 10.1], [-5.97, 6.12, 10.32], [0.0, 12.29, 13.02], [-5.97, 6.17, 13.1], [1.99, 10.17, 13.1], [3.98, 8.05, 13.18], [-5.97, 6.25, 15.84], [3.98, 8.14, 15.92], [-3.98, 4.13, 15.92], [1.99, 10.03, 16.0], [0.0, 8.22, 18.66], [1.99, 10.11, 18.75], [-5.97, 6.1, 18.75], [3.98, 12.0, 18.83], [1.99, 10.2, 21.49], [-3.98, 4.07, 21.57], [3.98, 8.08, 21.57], [1.99, 13.97, 21.65], [0.03, 12.13, 24.24], [-5.96, 6.05, 24.42], [1.93, 9.98, 24.44], [-3.98, 7.83, 24.63], [2.12, 13.73, 27.31], [-0.16, 7.87, 27.7], [0.05, 11.66, 26.79], [1.89, 9.84, 27.57], [3.98, 8.53, 7.31], [-1.98, 2.2, 7.65], [-1.98, 6.34, 7.49], [-0.01, 4.15, 7.53], [-1.99, 2.36, 10.2], [-0.0, 4.27, 10.22], [0.01, 0.23, 10.1], [-1.99, 6.12, 10.32], [-3.98, 4.28, 13.02], [-1.99, 6.17, 13.1], [-1.99, 2.16, 13.1], [0.0, 0.04, 13.18], [-1.99, 6.25, 15.84], [0.0, 0.12, 15.92], [0.0, 4.13, 15.92], [-1.99, 2.01, 16.0], [3.98, 8.22, 18.66], [-1.99, 2.1, 18.75], [-1.99, 6.1, 18.75], [0.0, 3.98, 18.83], [-1.99, 2.18, 21.49], [0.0, 4.07, 21.57], [0.0, 0.06, 21.57], [-1.99, 5.96, 21.65], [-3.98, 4.08, 24.27], [-1.99, 6.05, 24.42], [6.03, 9.98, 24.44], [-0.04, 7.87, 24.7], [-2.12, 5.72, 27.31], [3.98, 8.92, 29.51], [3.98, 11.48, 26.81], [6.07, 9.84, 27.57], [-0.8, 2.58, 40.67], [0.79, 1.74, 38.23], [-0.79, 2.58, 35.66], [0.78, 1.72, 33.22], [-0.75, 2.54, 30.8], [-7.16, 7.92, 40.67], [-5.57, 7.08, 38.23], [-7.15, 7.93, 35.66], [-5.56, 7.17, 32.99], [-7.47, 7.81, 29.68], [2.38, 13.26, 40.67], [-3.98, 4.41, 38.23], [2.39, 13.27, 35.66], [-3.97, 4.49, 33.07], [2.29, 13.27, 30.66], [3.97, 10.59, 40.67], [5.57, 9.76, 38.23], [3.98, 10.6, 35.66], [5.51, 9.75, 33.11], [3.98, 10.67, 30.56], [5.56, 7.92, 40.67], [-0.8, 15.1, 38.23], [5.57, 7.93, 35.66], [-0.74, 15.09, 33.01], [5.49, 7.92, 30.6], [-0.8, 13.26, 40.67], [0.79, 12.43, 38.23], [-0.79, 13.27, 35.66], [0.81, 12.46, 33.14], [-0.84, 13.14, 30.7], [0.79, 10.59, 40.67], [2.38, 9.76, 38.23], [0.8, 10.6, 35.66], [2.45, 9.75, 33.11], [0.76, 10.55, 30.8], [2.38, 7.92, 40.67], [3.97, 7.08, 38.23], [2.39, 7.93, 35.66], [3.98, 7.01, 33.07], [2.47, 7.92, 30.6], [3.97, 5.25, 40.67], [-2.39, 12.43, 38.23], [3.98, 5.26, 35.66], [-2.37, 12.4, 33.11], [3.98, 5.03, 30.65], [-2.39, 10.59, 40.67], [-0.8, 9.76, 38.23], [-2.38, 10.6, 35.66], [-0.77, 9.74, 33.22], [-2.4, 10.33, 30.82], [-0.8, 7.92, 40.67], [0.79, 7.08, 38.23], [-0.79, 7.93, 35.66], [0.75, 7.08, 33.01], [-0.48, 7.81, 29.68], [0.79, 5.25, 40.67], [2.38, 4.41, 38.23], [0.8, 5.26, 35.66], [2.37, 4.39, 33.11], [0.85, 5.13, 30.7], [2.38, 2.58, 40.67], [-3.98, 9.76, 38.23], [2.39, 2.58, 35.66], [-3.97, 9.76, 33.27], [-5.55, 10.33, 30.82], [-3.98, 7.92, 40.67], [-2.39, 7.08, 38.23], [-3.97, 7.93, 35.66], [-2.39, 7.17, 32.98], [-3.97, 7.8, 29.69], [-2.39, 5.25, 40.67], [-0.8, 4.41, 38.23], [-2.38, 5.26, 35.66], [-0.8, 4.45, 33.14], [-2.28, 5.26, 30.66]], "largest_force_eV_per_A": 0.043}, "notes_on_the_results": {"warnings": ["The Fermi level has reached r²SCAN's own conduction band, whose carriers hold it back, so the barriers are less sure. The edges are read just behind the relaxed atoms.", "The joined cell has rearranged, moving an atom of N in Ba₂NF by 2.5 Å, and another search could end elsewhere.", "The crystals have begun to react or mix, and the values include that. These atoms have lost at least half of their shortest bonds to their own crystal, and are bonded to the other: 1 N of Ba₂NF (from Ba to Hf)."]}, "run_times": ["structure search with the learned potential PET-MAD and D3 (203 atoms): 379 s on 16 vCPUs (AMD EPYC).", "r²SCAN+rVV10 potentials and edges of a bulk crystal in our DFT code (4 atoms): 5 s on 16 vCPUs (AMD EPYC).", "HSE06 band edges of a bulk crystal in our DFT code (4 atoms): 5 s on 16 vCPUs (AMD EPYC).", "r²SCAN+rVV10 relaxation of a slab in our DFT code, 3 runs (75 to 203 atoms): 142 to 2,136 s each on 16 vCPUs (AMD EPYC).", "r²SCAN+rVV10 single point of a slab in our DFT code (203 atoms): 1,591 s on 60 vCPUs (AMD EPYC).", "r²SCAN+rVV10 single point of a slab in our DFT code, 2 runs (75 to 128 atoms): 132 to 246 s each on 16 vCPUs (AMD EPYC)."]}